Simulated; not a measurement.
{"series": "Adsorption of the compounds MMe2Cl on hydroxylated α-Al₂O₃(0001), with 15.3 bridging OH per nm²", "what_changes": "the central atom M", "about": "These values are gathered from the members' own records, and the series may have further members that aren't given here. A pair of members is compared in the methods that have both. The methods disagree on it if two put it in opposite orders, each by more than any stated margin, and it's otherwise too close to tell if one is within that margin. Signs are counted likewise. A percentage is null where the mean size is within the margin. Agreement between methods doesn't show that they're right.", "quantities": [{"quantity": "adsorption energy, in eV", "methods_and_checks": ["Plane-wave PAW DFT, with one adsorbate in a periodic slab's cell. A learned potential proposed the poses, r²SCAN+rVV10 relaxed the best, and the other functionals took its lowest structure, which they relaxed again on metals and left as it was elsewhere, so another form may be lower in them. Each value is for the lowest structure found in which the adsorbate stays whole, counted from the clean slab and the free adsorbate, and is negative for binding. A member that reacted in every start, or in effect in its lowest structure, is missing. Reactions weren't searched for and no barrier was calculated, so a member with no remark on a lower product may be only metastable too. Members can also differ in their cell, as each one's coverage shows, and unlike surfaces in their slab's thickness and in how fully they're ended."], "members": [{"member": "AlMe2Cl", "note": "0.7 per nm²; Al bonded to the surface's O at 1.90 Å, hydrogen-bonded; counted from the monomer, though its vapour can be largely dimers; its class is unchecked against measurements", "r²SCAN+rVV10": -2.02, "rev-vdW-DF2": -1.8, "RPBE-D3": -1.77, "HSE06-D3": -2.12, "ωB97M-V": -2.01}, {"member": "GaMe2Cl", "note": "0.7 per nm²; Ga bonded to the surface's O at 2.06 Å, hydrogen-bonded; counted from the monomer, though its vapour can be largely dimers; its class is unchecked against measurements", "r²SCAN+rVV10": -1.51, "rev-vdW-DF2": -1.3, "RPBE-D3": -1.29, "HSE06-D3": -1.6, "ωB97M-V": -1.48}, {"member": "InMe2Cl", "note": "0.7 per nm²; In bonded to the surface's O at 2.24 Å, hydrogen-bonded; counted from the monomer, though its vapour can be largely dimers; its class is unchecked against measurements", "r²SCAN+rVV10": -1.7, "rev-vdW-DF2": -1.45, "RPBE-D3": -1.43, "HSE06-D3": -1.78, "ωB97M-V": -1.71}], "agreement": {"margin": 0.05, "all methods": {"on_each_member's_sign": {"agree": 3, "disagree": 0}, "on_each_pair's_order": {"agree": 3, "disagree": 0}}, "rev-vdW-DF2 against r²SCAN+rVV10": {"on_each_member's_sign": {"agree": 3, "disagree": 0}, "on_each_pair's_order": {"agree": 3, "disagree": 0}, "mean_difference": 0.227, "mean_absolute_difference_as_percent_of_the_mean_size": 13.0, "mean_absolute_difference_in_changes_between_members_as_percent_of_their_mean_size": 7.8}, "RPBE-D3 against r²SCAN+rVV10": {"on_each_member's_sign": {"agree": 3, "disagree": 0}, "on_each_pair's_order": {"agree": 3, "disagree": 0}, "mean_difference": 0.247, "mean_absolute_difference_as_percent_of_the_mean_size": 14.1, "mean_absolute_difference_in_changes_between_members_as_percent_of_their_mean_size": 9.8}, "HSE06-D3 against r²SCAN+rVV10": {"on_each_member's_sign": {"agree": 3, "disagree": 0}, "on_each_pair's_order": {"agree": 3, "disagree": 0}, "mean_difference": -0.09, "mean_absolute_difference_as_percent_of_the_mean_size": 5.2, "mean_absolute_difference_in_changes_between_members_as_percent_of_their_mean_size": 3.9}, "ωB97M-V against r²SCAN+rVV10": {"on_each_member's_sign": {"agree": 3, "disagree": 0}, "on_each_pair's_order": {"agree": 3, "disagree": 0}, "mean_difference": 0.01, "mean_absolute_difference_as_percent_of_the_mean_size": 1.0, "mean_absolute_difference_in_changes_between_members_as_percent_of_their_mean_size": 7.8}}}]}